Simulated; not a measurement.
{"formula": "KAgCeF6", "space_group": "P-3", "property": "effective masses", "method": {"name": "r²SCAN without spin–orbit coupling or phonons, as the bare bands' conductivity masses, averaged over each edge's carriers at 300 K", "program": "The DFT code and BoltzTraP2 26.3.1"}, "notes": ["A carrier's mass is the harmonic mean over directions.", "The distance to the next band is the least at one k-point, among the states within 0.1 eV of the edge.", "A density-of-states mass gives the effective density of states at 300 K, and can lie under the conductivity mass where a band isn't parabolic.", "Spin–orbit coupling splits a degenerate valence top, and can make the holes' density-of-states mass lighter.", "Values are capped at 50 mₑ. A heavier mass is only rough, and the interpolation's noise can make it far too light.", "The remaining notes are on the crystal's structure and ground state.", "r²SCAN puts Cu's and Ag's filled d levels too high, so such a compound's gap is typically 1 to 2 eV too narrow, and can close."], "caution": "Some of these results are doubtful; see the notes after them.", "values": {"electron_mass_mₑ": "over 50", "electron_masses_by_direction_mₑ": {"in the ab plane": "over 50", "along c": "over 50"}, "electron_density_of_states_mass_mₑ": 27, "effective_density_of_conduction_states_at_300_K_per_cm3": 3.5e+21, "conduction_bottom_at": "Γ", "distance_to_the_next_conduction_band_eV": 0.0, "hole_mass_mₑ": "over 50", "hole_masses_by_direction_mₑ": {"in the ab plane": 49, "along c": "over 50"}, "hole_density_of_states_mass_mₑ": "over 50", "valence_top_at": "Γ", "distance_to_the_next_valence_band_eV": 0.0}, "structure": {"cell": {"a": 6.379, "c": 7.599}, "sites": [["K", "2d", "1/3", "2/3", 0.112], ["Ag", "2c", 0, 0, 0.3011], ["Ce", "2d", "1/3", "2/3", 0.6172], ["F", "6g", 0.0835, 0.3982, 0.4038], ["F", "6g", 0.1121, 0.3922, 0.8168]], "relaxed_in": "r²SCAN", "starting_structure": "a guess, made by putting other elements into another crystal's structure, and relaxing or resizing it with learned potentials"}, "ground_state": {"method": "r²SCAN", "program": "dft", "energy_above_hull_meV_per_atom": 0, "magnetic_order": "none"}, "notes_on_the_results": {"notes": ["Electrons, whose edge lies at Γ: 59 mₑ in the ab plane and over 100000 along c, with a harmonic mean of 88. Their density-of-states mass, with all bands and valleys, is 26.7 mₑ. At the edge's own wavevector, the next band lies 0.06 eV higher. Among the states within 0.1 eV of the edge, that vertical distance falls to zero.", "Holes, whose edge lies at Γ: 48.8 mₑ in the ab plane and 2200 along c, with a harmonic mean of 72. Their density-of-states mass, with all bands and valleys, is 51 mₑ. Two bands meet at the edge, to within 5 meV.", "The gap of these bands, 0.91 eV, is well under HSE06's with spin–orbit coupling, 2.06, so their edges may be other states than the real ones, or have other shapes.", "The conduction band may be cerium's 4f, which r²SCAN misplaces.", "The interpolation failed our checks on a uniform k-mesh of 243 points, so these masses are from one of 648, with any finer points near the band edges."], "on_the_method": {"known_error": "We have no test on bands as narrow as its electrons' and holes', whose masses depend strongly on the functional, and whose real carriers often hop as small polarons."}}, "run_times": {"this_property": ["r²SCAN single point with band energies, 8 runs (18 atoms, 100 k-points): from 5 s (bands at 32 k-points) to 36 s (bands at 320 k-points) on 16 vCPUs, summing to 2.0 min.", "r²SCAN single point with band energies, 2 runs (18 atoms, 100 k-points, bands at 1 k-point): 14 s each on 4 vCPUs (Intel Xeon).", "BoltzTraP2, band interpolation and Boltzmann transport, 2 runs (18 atoms, 19 bands): 8 s (44 irreducible k-points) and 10 s (226 irreducible k-points) on 4 vCPUs (Intel Xeon).", "Together these used 35 vCPU-minutes."]}}